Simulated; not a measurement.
{"formula": "CmPSe4", "space_group": "P-1", "property": "orbital make-up of the electronic states", "method": {"name": "r²SCAN+rVV10, with Löwdin's projections of the states", "program": "our DFT code", "known_error": "In our tests on 61 crystals, our DFT code and VASP agreed within 0.05 eV on a centre and 1 point on a share nine times in ten, but another choice of orbitals often changes a share by 10 to 60% of itself, and typically moves a centre by 0.1 eV, or by 0.3 for an early metal's d and 0.7 for a metal's p."}, "notes": ["Our DFT code projects the states on free atoms' orbitals, made orthogonal by Löwdin's method, and our own script averages over energy, so counts and shares are approximate.", "A shell's centre is the mean energy of the middle 80% of its filled states, over all its element's atoms, and its marks are the means around their 10% and 90% points. Its count includes its share of the bonds, so a formally empty shell has one too.", "Energies are from the valence-band top, and states are counted down to −12 eV, or −17 for Cm 6d, P 3p and Se 4p. A shell may have gaps between its marks, so its centre is a mean and needn't be a level. Weight in a distant band can pull a mark far out, and the centre too.", "In reality the 5f states of Cm are much changed by spin–orbit coupling and by correlation, which are left out, so their figures are only a rough guide.", "The shares of the highest filled and the lowest empty state are means over any states that are degenerate with them. Those within 0.3 eV can differ, since a flatter band nearby can outweigh that state.", "The rest of the states lies in shells that aren't named, such as most elements' outer s, or in no orbital, as between the atoms. Most metals' empty p shells aren't projected on, so their neighbours' counts and shares take in part of that weight.", "The d shell of Cm is wide enough to take in part of the neighbours' states, so its weight in the filled states can be too high.", "These states are calculated without spin–orbit coupling, which would split Se 4p.", "The remaining notes are on the crystal's structure and ground state.", "Nearly all the compounds of Cm from which the hull is built are copies of like elements' compounds, so a missing competing phase is likelier than usual.", "The gap in r²SCAN+rVV10 is typically 20 to 30% too narrow, by our tests.", "r²SCAN+rVV10 can choose the wrong magnetic order, or give one to a crystal that really has none."], "values": {"filled_shells": {"Cm 6d": {"electrons_per_atom": 1.8, "centre_eV": null, "lower_mark_eV": null, "upper_mark_eV": -0.8}, "Cm 5f": {"electrons_per_atom": 7.1, "centre_eV": -2.83, "lower_mark_eV": -3.0, "upper_mark_eV": -2.2}, "P 3p": {"electrons_per_atom": 2.9, "centre_eV": null, "lower_mark_eV": null, "upper_mark_eV": -3.9}, "Se 4p": {"electrons_per_atom": 4.4, "centre_eV": -2.22, "lower_mark_eV": -5.4, "upper_mark_eV": -0.5}}, "shares_within_0.3_eV_of_the_valence_band_top_percent": {"Se 4p": 90, "Cm 5f": 3, "Cm 6d": 3, "P 3p": 1, "the rest": 3}, "shares_within_0.3_eV_of_the_conduction_band_bottom_percent": {"Se 4p": 36, "Cm 6d": 26, "Cm 5f": 7, "P 3p": 2, "the rest": 28}, "shares_of_the_highest_filled_state_percent": {"Se 4p": 90, "Cm 5f": 5, "Cm 6d": 2, "the rest": 3}, "shares_of_the_lowest_empty_state_percent": {"Se 4p": 35, "Cm 6d": 28, "Cm 5f": 5, "P 3p": 1, "the rest": 31}}, "structure": {"cell": {"a": 6.857, "b": 6.722, "c": 7.219, "alpha": 87.32, "beta": 86.64, "gamma": 84.91}, "sites": [["Cm", "2i", 0.2166, 0.2085, 0.0642], ["P", "2i", 0.2411, 0.6985, 0.2085], ["Se", "2i", 0.0216, 0.0911, 0.7333], ["Se", "2i", 0.2364, 0.6263, 0.9097], ["Se", "2i", 0.2561, 0.4339, 0.3906], ["Se", "2i", 0.4828, 0.8898, 0.2487]], "relaxed_in": "r²SCAN+rVV10", "starting_structure": "a guess, made by putting other elements into another crystal's structure, with its cell estimated from like compounds, by learned potentials and a fit to DFT's volumes"}, "ground_state": {"method": "r²SCAN+rVV10", "program": "our DFT code", "energy_above_hull_meV_per_atom": 0, "magnetic_order": "antiferromagnetic"}, "notes_on_the_results": {"notes": ["Part of Cm 6d lies far down, among the s bands, which pull its lower mark down to −13.0 eV, and can pull its centre too, which comes out at −3.61 eV, so neither is given as a value.", "Part of P 3p lies far down, among the s bands, which pull its lower mark down to −12.8 eV, and can pull its centre too, which comes out at −6.56 eV, so neither is given as a value."]}, "run_times": {"this_property": ["Our DFT code, r²SCAN+rVV10 single point with density of states (12 atoms, 4×4×4 k-mesh, 576-point k-mesh for the density of states, spin-polarised): 6.9 min on 16 vCPUs (Intel Xeon)."]}}